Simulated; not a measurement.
{"material": "P6₃/mmc Zr(0001) on R-3m MgAl₂Se₄(0001)", "family": "metals on semiconductors and insulators", "design": {"substrate": "MgAl2Se4", "film": "Zr", "fit": 1}, "method": "One abrupt interface between two stoichiometric slabs in vacuum, at 0 K, with the film strained to the substrate. Indices are on the axes of each space group's standard setting. Each crystal was relaxed beforehand in r²SCAN+rVV10 in VASP. The learned potential PET-MAD ranked its faces and endings, and with D3 chose the arrangement, and but for magnetic metals and some other magnets set the film's thinning and inner displacements and each slab's far face, which DFT holds as they are. r²SCAN+rVV10 in our DFT code (PAW, 480 eV, dipole correction) relaxed up to 6 Å on each side of the interface, and the same atoms of each slab alone, for up to three pairs of endings. The values are those of the pair with the highest work of separation less the cost of its two cuts, which is the potential's less what the bare slabs gain in DFT. Band edges are those of the unstrained bulk crystals in HSE06, plus any spin–orbit shift from r²SCAN in VASP, lined up by the atoms' potentials in each slab's middle, and followed to the interface along any field there.", "check_against_measurements": {"summary": "The barriers were compared with published measurements on 249 pairs, whatever face was measured and with a pair's two barriers related by its measured gap, and were 0.45 eV off for electrons and 0.53 for holes (root mean square), with the largest misses on wide gaps. Their differences between two substrates under one metal beat predicting none, though for electrons only narrowly without the gaps of over 5 eV, but those between two metals on one substrate didn't: they were 0.44 eV off against 0.38, though 70% of those measured at 0.2 eV or more had the right sign. The works were compared with those of 62 pairs, mostly from liquid drops on ceramics or glass and then raised by 28% (the median by which the solid metals' calculated surface energies exceed their liquids' measured surface tensions), and were 0.76 J/m² too high on average, most of all on nitrides, SiC and diamond, and their differences were worse than predicting none (1.04 against 0.54 J/m²). The dipole is unchecked. Where two metals' barriers were calculated to differ by 0.65 eV or more, the measured difference was typically a third of that, so a ranking of metals is the calculation's, and may not hold in real contacts. The 25 electron barriers that were calculated at 0.6 eV or less, with 1.5 eV or more for holes, were 0.5 eV too low on average. About a fifth of the library was added after this comparison: most of its magnets, ordered alloys and semimetals, every crystal of over 24 atoms, and those with Pr, Nd or a noble gas. Eleven electron barriers with those metals, seven of them Cr's, were then 0.77 eV off, or 0.43 without Cr on BN, which was 2.2 eV too low. Three more were stopped unfinished.", "properties": {"electron barrier": {"bar": "missed, with an error in a change of substrate of 0.63 eV, against a bar of 0.40 and 1.31 for predicting no change", "least_change_taken_as_resolved": "0.65 eV"}, "hole barrier": {"bar": "missed, with an error in a change of substrate of 0.80 eV, against a bar of 0.40 and 1.71 for predicting no change", "least_change_taken_as_resolved": "0.8 eV"}}, "failed": {"a barrier's change between two metals on one substrate": "an error of 0.44 eV, against a bar of 0.40 and 0.38 for predicting no change", "work of separation": "an error in a change of 1.04 J/m², against a bar of 0.45 and 0.54 for predicting no change"}}, "known_limit": "Against measurements of liquid metals on crystals with a gap, this method's works of separation did worse than predicting no change. They are those of ideal, clean faces, and can be many times the measured ones, above all on diamond, SiC and nitrides. Our DFT code often warns that a k-mesh, which is shifted off Γ, lacks the crystal's symmetry. For 107 bulk crystals with that warning, the HSE06 gaps were within 0.1 eV of VASP's. Its effect on the slabs is untested.", "warnings": ["Nothing tests how far the two crystals would react in time, or whether this interface could be grown. Other faces, endings or oxygen contents can give very different values."], "substrate": {"formula": "MgAl2Se4", "space_group": "R-3m", "lattice_lengths_A": [3.874, 3.874, 38.571], "face": "(0001)", "cells_in_the_ending": 1, "outer_planes_before_relaxing": "Se, Al at 1.1 Å", "on_the_relaxed_bare_face": "each element's outermost atom lies at a depth of 0.0 Å for Se, 1.1 Å for Al and 4.8 Å for Mg", "hse06_gap_eV": 1.96, "r2scan_rvv10_gap_without_spin_orbit_coupling_eV": 1.75, "spin_orbit_coupling_included": true, "bare_ionisation_energy_eV": 5.39, "bare_electron_affinity_eV": 3.43}, "film": {"formula": "Zr", "space_group": "P6_3/mmc", "lattice_lengths_A": [3.236, 3.236, 5.14], "face": "(0001)", "cells_in_the_ending": 1, "outer_planes_before_relaxing": "Zr, Zr at 2.6 Å", "note": "The lattice lengths are the unstrained crystal's, and the bare levels the strained film's.", "bare_work_function_eV": 4.39}, "fit": "13 cells of Zr(0001) on 9 of MgAl₂Se₄(0001), with [2-750] along [1-210], in 117.0 Å² and 191 atoms; the film is strained by −0.4% and −0.4% in the plane and +0.3% along its normal", "values": {"electron_barrier_eV": 0.12, "hole_barrier_eV": 1.84, "work_of_separation_J_per_m2": 0.7, "shortest_distance_across_A": 2.7, "interface_dipole_eV": 0.84}, "standard_errors": {}, "definitions": {"electron_barrier_eV": "The substrate's conduction edge less the Fermi level.", "hole_barrier_eV": "The Fermi level less the substrate's valence edge.", "work_of_separation_J_per_m2": "The energy to part the interface into two relaxed slabs, with the film still strained.", "shortest_distance_across_A": "The shortest distance between an atom of the substrate and one of the film.", "interface_dipole_eV": "How far joining raises the film's levels against the substrate's, from where a common vacuum level puts them."}, "search": ["the learned potential PET-MAD, with D3's dispersion, relaxed 32 placings, and has a work of separation of 0.84 J/m² for this one", "MgAl₂Se₄ ends, before relaxing and in one cell of its face, in Se, Al at 1.1 Å", "Zr ends, before relaxing and in one cell of its face, in Zr, Zr at 2.6 Å"], "other_endings": [], "bonding": "shortest distance across 2.70 Å (Zr–Se, the film's atom first); contacts within 1.17 times their covalent radii and 0.7 Å of both atoms' shortest: Zr–Se 17.1 per nm² at 2.70–3.23 Å, Zr–Al 2.6 per nm² at 3.07–3.42 Å", "structure": {"cell_A": [[11.622, 0.0, 0.0], [-5.811, 10.065, 0.0], [0.0, 0.0, 50.4]], "symbols": "Se Al Se Mg Se Al Se Se Al Se Mg Se Al Se Se Al Se Mg Se Al Se Se Al Se Mg Se Al Se Se Al Se Mg Se Al Se Se Al Se Mg Se Al Se Se Al Se Mg Se Al Se Se Al Se Mg Se Al Se Se Al Se Mg Se Al Se Se Al Se Mg Se Al Se Se Al Se Mg Se Al Se Se Al Se Mg Se Al Se Se Al Se Mg Se Al Se Se Al Se Mg Se Al Se Se Al Se Mg Se Al Se Se Al Se Mg Se Al Se Se Al Se Mg Se Al Se Se Al Se Mg Se Al Se Zr Zr Zr Zr Zr Zr Zr Zr Zr Zr Zr Zr Zr Zr Zr Zr Zr Zr Zr Zr Zr Zr Zr Zr Zr Zr Zr Zr Zr Zr Zr Zr Zr Zr Zr Zr Zr Zr Zr Zr Zr Zr Zr Zr Zr Zr Zr Zr Zr Zr Zr Zr Zr Zr Zr Zr Zr Zr Zr Zr Zr Zr Zr Zr Zr", "substrate_atoms": 126, "positions_from_the_learned_potential_A": [[1.94, 1.1, 7.58], [0.0, 2.22, 8.64], [0.0, 2.24, 10.92], [1.94, 1.12, 12.36], [1.94, 3.36, 13.79], [-0.0, 0.0, 16.07], [1.94, 1.12, 17.12], [1.94, 3.36, 20.44], [1.94, 1.12, 21.49], [1.94, 1.12, 23.78], [0.0, 0.0, 25.21], [-0.0, 2.24, 26.68], [0.03, 2.3, 28.96], [-0.01, 0.05, 30.06], [0.0, 4.46, 7.58], [-1.93, 5.58, 8.64], [-1.94, 5.59, 10.92], [0.0, 4.47, 12.36], [-0.0, 6.71, 13.79], [-1.94, 3.36, 16.07], [0.0, 4.47, 17.12], [-0.0, 6.71, 20.44], [0.0, 4.47, 21.49], [0.0, 4.47, 23.78], [9.69, 3.36, 25.21], [-1.93, 5.58, 26.68], [-2.0, 5.61, 28.96], [9.68, 3.37, 30.12], [-1.93, 7.81, 7.58], [-3.87, 8.93, 8.64], [-3.87, 8.95, 10.92], [-1.94, 7.83, 12.36], [-1.94, 10.07, 13.79], [-3.87, 6.71, 16.07], [-1.94, 7.83, 17.12], [-1.94, 10.07, 20.44], [-1.94, 7.83, 21.49], [-1.94, 7.83, 23.78], [7.75, 6.71, 25.21], [-3.89, 8.95, 26.63], [-3.91, 8.99, 28.9], [7.7, 6.76, 30.06], [5.81, 1.1, 7.58], [3.88, 2.22, 8.64], [3.88, 2.24, 10.92], [5.81, 1.12, 12.36], [5.81, 3.36, 13.79], [3.87, 0.0, 16.07], [5.81, 1.12, 17.12], [5.81, 3.36, 20.44], [5.81, 1.12, 21.49], [5.81, 1.12, 23.78], [3.87, -0.0, 25.21], [3.88, 2.25, 26.64], [3.92, 2.25, 28.92], [-1.94, 10.06, 29.94], [3.88, 4.46, 7.58], [1.94, 5.58, 8.64], [1.94, 5.59, 10.92], [3.87, 4.47, 12.36], [3.87, 6.71, 13.79], [1.94, 3.36, 16.07], [3.87, 4.47, 17.12], [3.87, 6.71, 20.44], [3.87, 4.47, 21.49], [3.87, 4.47, 23.78], [1.94, 3.36, 25.21], [1.95, 5.59, 26.69], [1.93, 5.61, 28.96], [2.0, 3.37, 30.08], [1.94, 7.81, 7.58], [0.0, 8.93, 8.64], [0.0, 8.95, 10.92], [1.94, 7.83, 12.36], [1.94, 10.07, 13.79], [0.0, 6.71, 16.07], [1.94, 7.83, 17.12], [1.94, 10.07, 20.44], [1.94, 7.83, 21.49], [1.94, 7.83, 23.78], [0.0, 6.71, 25.21], [0.0, 8.93, 26.64], [-0.01, 8.9, 28.91], [-0.03, 6.66, 30.09], [9.69, 1.1, 7.58], [7.75, 2.22, 8.64], [7.75, 2.24, 10.92], [9.69, 1.12, 12.36], [9.69, 3.36, 13.79], [7.75, 0.0, 16.07], [9.69, 1.12, 17.12], [9.69, 3.36, 20.44], [9.69, 1.12, 21.49], [9.69, 1.12, 23.78], [7.75, -0.0, 25.21], [7.75, 2.24, 26.69], [7.77, 2.19, 28.97], [1.92, 10.01, 30.1], [7.75, 4.46, 7.58], [5.81, 5.58, 8.64], [5.81, 5.59, 10.92], [7.75, 4.47, 12.36], [7.75, 6.71, 13.79], [5.81, 3.36, 16.07], [7.75, 4.47, 17.12], [7.75, 6.71, 20.44], [7.75, 4.47, 21.49], [7.75, 4.47, 23.78], [5.81, 3.36, 25.21], [5.81, 5.61, 26.68], [5.79, 5.58, 28.96], [5.86, 3.35, 30.09], [5.81, 7.81, 7.58], [3.88, 8.93, 8.64], [3.88, 8.95, 10.92], [5.81, 7.83, 12.36], [5.81, 10.07, 13.79], [3.87, 6.71, 16.07], [5.81, 7.83, 17.12], [5.81, 10.07, 20.44], [5.81, 7.83, 21.49], [5.81, 7.83, 23.78], [3.87, 6.71, 25.21], [3.86, 8.94, 26.69], [3.89, 8.96, 28.96], [3.86, 6.73, 30.14], [-2.94, 7.04, 42.82], [-2.49, 5.24, 40.39], [-2.94, 7.04, 37.78], [-2.5, 5.21, 35.16], [-3.02, 7.05, 32.72], [-5.18, 9.36, 42.82], [6.9, 7.56, 40.39], [-5.17, 9.36, 37.78], [6.87, 7.56, 35.23], [-5.17, 9.4, 32.74], [5.55, 6.26, 42.82], [6.0, 4.46, 40.39], [5.56, 6.27, 37.78], [6.03, 4.47, 35.16], [5.53, 6.3, 32.7], [10.02, 1.62, 42.82], [4.66, 9.88, 40.39], [10.03, 1.62, 37.78], [4.63, 9.9, 35.17], [10.05, 1.65, 32.66], [3.31, 8.59, 42.82], [3.77, 6.79, 40.39], [3.32, 8.59, 37.78], [3.76, 6.79, 35.16], [3.28, 8.56, 32.66], [2.42, 5.49, 42.82], [2.87, 3.69, 40.39], [2.43, 5.49, 37.78], [2.9, 3.71, 35.21], [2.46, 5.48, 32.66], [7.78, 3.94, 42.82], [8.24, 2.14, 40.39], [7.79, 3.95, 37.78], [8.25, 2.14, 35.16], [7.77, 3.89, 32.63], [6.89, 0.84, 42.82], [1.53, 9.11, 40.39], [6.9, 0.85, 37.78], [1.54, 9.08, 35.21], [6.9, 0.78, 32.73], [0.18, 7.81, 42.82], [0.64, 6.01, 40.39], [0.19, 7.82, 37.78], [0.64, 5.97, 35.17], [0.16, 7.77, 32.74], [-0.71, 4.72, 42.82], [-0.26, 2.91, 40.39], [-0.7, 4.72, 37.78], [-0.26, 2.92, 35.17], [-0.75, 4.73, 32.66], [4.65, 3.17, 42.82], [5.11, 1.37, 40.39], [4.66, 3.17, 37.78], [5.12, 1.35, 35.24], [4.69, 3.14, 32.73], [3.76, 0.07, 42.82], [-1.6, 8.33, 40.39], [3.77, 0.07, 37.78], [-1.61, 8.32, 35.24], [3.76, 0.06, 32.69], [1.53, 2.39, 42.82], [1.98, 0.59, 40.39], [1.53, 2.4, 37.78], [1.98, 0.6, 35.25], [1.59, 2.42, 32.74]], "relaxed_positions_A": [[1.94, 1.1, 7.58], [0.0, 2.22, 8.64], [0.0, 2.24, 10.92], [1.94, 1.12, 12.36], [1.94, 3.36, 13.79], [0.0, 0.0, 16.07], [1.94, 1.12, 17.12], [1.94, 3.36, 20.44], [1.94, 1.12, 21.49], [1.94, 1.12, 23.78], [0.0, 0.0, 25.21], [-0.0, 2.25, 26.63], [0.12, 2.35, 28.91], [-0.14, 0.12, 29.99], [0.0, 4.46, 7.58], [-1.93, 5.58, 8.64], [-1.94, 5.59, 10.92], [0.0, 4.47, 12.36], [0.0, 6.71, 13.79], [-1.94, 3.36, 16.07], [0.0, 4.47, 17.12], [0.0, 6.71, 20.44], [0.0, 4.47, 21.49], [0.0, 4.47, 23.78], [9.69, 3.36, 25.21], [-1.95, 5.58, 26.61], [-2.1, 5.65, 28.88], [9.94, 3.56, 30.04], [-1.93, 7.81, 7.58], [-3.87, 8.93, 8.64], [-3.87, 8.95, 10.92], [-1.94, 7.83, 12.36], [-1.94, 10.07, 13.79], [-3.87, 6.71, 16.07], [-1.94, 7.83, 17.12], [-1.94, 10.07, 20.44], [-1.94, 7.83, 21.49], [-1.94, 7.83, 23.78], [7.75, 6.71, 25.21], [-3.9, 8.97, 26.67], [-3.92, 9.14, 28.96], [7.64, 6.88, 29.96], [5.81, 1.1, 7.58], [3.88, 2.22, 8.64], [3.88, 2.24, 10.92], [5.81, 1.12, 12.36], [5.81, 3.36, 13.79], [3.87, 0.0, 16.07], [5.81, 1.12, 17.12], [5.81, 3.36, 20.44], [5.81, 1.12, 21.49], [5.81, 1.12, 23.78], [3.87, 0.0, 25.21], [3.9, 2.27, 26.59], [4.05, 2.4, 28.87], [-1.87, 10.2, 29.78], [3.88, 4.46, 7.58], [1.94, 5.58, 8.64], [1.94, 5.59, 10.92], [3.87, 4.47, 12.36], [3.87, 6.71, 13.79], [1.94, 3.36, 16.07], [3.87, 4.47, 17.12], [3.87, 6.71, 20.44], [3.87, 4.47, 21.49], [3.87, 4.47, 23.78], [1.94, 3.36, 25.21], [1.95, 5.59, 26.66], [1.88, 5.63, 28.94], [2.09, 3.42, 29.99], [1.94, 7.81, 7.58], [0.0, 8.93, 8.64], [0.0, 8.95, 10.92], [1.94, 7.83, 12.36], [1.94, 10.07, 13.79], [0.0, 6.71, 16.07], [1.94, 7.83, 17.12], [1.94, 10.07, 20.44], [1.94, 7.83, 21.49], [1.94, 7.83, 23.78], [0.0, 6.71, 25.21], [-0.01, 8.92, 26.57], [-0.09, 8.82, 28.84], [-0.13, 6.63, 29.98], [9.69, 1.1, 7.58], [7.75, 2.22, 8.64], [7.75, 2.24, 10.92], [9.69, 1.12, 12.36], [9.69, 3.36, 13.79], [7.75, 0.0, 16.07], [9.69, 1.12, 17.12], [9.69, 3.36, 20.44], [9.69, 1.12, 21.49], [9.69, 1.12, 23.78], [7.75, 0.0, 25.21], [7.75, 2.15, 27.2], [7.79, 2.05, 29.63], [1.85, 9.55, 30.07], [7.75, 4.46, 7.58], [5.81, 5.58, 8.64], [5.81, 5.59, 10.92], [7.75, 4.47, 12.36], [7.75, 6.71, 13.79], [5.81, 3.36, 16.07], [7.75, 4.47, 17.12], [7.75, 6.71, 20.44], [7.75, 4.47, 21.49], [7.75, 4.47, 23.78], [5.81, 3.36, 25.21], [5.81, 5.6, 26.61], [5.73, 5.77, 28.87], [5.76, 3.71, 30.12], [5.81, 7.81, 7.58], [3.88, 8.93, 8.64], [3.88, 8.95, 10.92], [5.81, 7.83, 12.36], [5.81, 10.07, 13.79], [3.87, 6.71, 16.07], [5.81, 7.83, 17.12], [5.81, 10.07, 20.44], [5.81, 7.83, 21.49], [5.81, 7.83, 23.78], [3.87, 6.71, 25.21], [3.86, 8.93, 26.6], [3.86, 8.96, 28.87], [3.82, 6.78, 30.09], [-2.92, 6.97, 42.6], [-2.46, 5.17, 40.16], [-2.91, 6.98, 37.55], [-2.49, 5.15, 34.92], [-2.98, 7.06, 32.58], [-5.15, 9.29, 42.6], [6.92, 7.49, 40.16], [-5.15, 9.3, 37.55], [6.85, 7.48, 35.0], [-5.1, 9.38, 32.6], [5.58, 6.2, 42.6], [6.03, 4.4, 40.16], [5.58, 6.2, 37.55], [6.11, 4.42, 34.9], [5.64, 6.1, 32.28], [10.05, 1.55, 42.6], [4.69, 9.82, 40.16], [10.05, 1.56, 37.55], [4.65, 9.9, 34.92], [10.15, 1.57, 32.28], [3.34, 8.52, 42.6], [3.79, 6.72, 40.16], [3.35, 8.52, 37.55], [3.83, 6.68, 34.91], [3.35, 8.47, 32.44], [2.45, 5.42, 42.6], [2.9, 3.62, 40.16], [2.45, 5.43, 37.55], [2.89, 3.68, 35.06], [2.44, 5.39, 32.39], [7.81, 3.87, 42.6], [8.26, 2.07, 40.16], [7.82, 3.88, 37.55], [8.31, 2.12, 34.95], [7.85, 3.65, 32.24], [6.92, 0.78, 42.6], [1.56, 9.04, 40.16], [6.92, 0.78, 37.55], [1.6, 9.03, 34.99], [7.06, 0.77, 32.48], [0.21, 7.75, 42.6], [0.67, 5.94, 40.16], [0.22, 7.75, 37.55], [0.65, 5.94, 34.92], [0.14, 7.8, 32.55], [-0.68, 4.65, 42.6], [-0.23, 2.85, 40.16], [-0.68, 4.65, 37.55], [-0.24, 2.87, 34.93], [-0.72, 4.69, 32.4], [4.68, 3.1, 42.6], [5.14, 1.3, 40.16], [4.69, 3.1, 37.55], [5.19, 1.27, 34.99], [4.67, 3.07, 32.64], [3.79, 0.0, 42.6], [-1.57, 8.27, 40.16], [3.79, 0.01, 37.55], [-1.59, 8.28, 35.05], [3.82, 0.0, 32.47], [1.55, 2.33, 42.6], [2.01, 0.53, 40.16], [1.56, 2.33, 37.55], [2.05, 0.57, 35.03], [1.64, 2.37, 32.57]], "largest_force_eV_per_A": 0.077}, "run_times": ["structure search with the learned potential PET-MAD and D3 (191 atoms): 219 s on 16 vCPUs (AMD EPYC).", "r²SCAN+rVV10 potentials and edges of a bulk crystal in our DFT code (7 atoms): 10 s on 16 vCPUs (AMD EPYC).", "HSE06 band edges of a bulk crystal in our DFT code (7 atoms): 10 s on 16 vCPUs (AMD EPYC).", "r²SCAN+rVV10 relaxation of a slab in our DFT code, 3 runs (65 to 191 atoms): 70 to 1,753 s each on 16 vCPUs (AMD EPYC).", "r²SCAN+rVV10 single point of a slab in our DFT code (191 atoms): 747 s on 60 vCPUs (Intel Xeon).", "r²SCAN+rVV10 single point of a slab in our DFT code, 2 runs (65 to 126 atoms): 104 to 171 s each on 16 vCPUs (AMD EPYC)."]}